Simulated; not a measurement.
{"material": "Pnma SrY₂O₄(001) on Pm-3m Ca₃BiN(110)", "family": "junctions of semiconductors and insulators", "design": {"substrate": "Ca3BiN", "film": "SrY2O4", "fit": 1}, "method": "One abrupt interface between two stoichiometric slabs in vacuum, at 0 K, with the film strained to the substrate. Indices are on the axes of each space group's standard setting. Each crystal was relaxed beforehand in r²SCAN+rVV10 in VASP. The learned potential PET-MAD ranked its faces and endings, and with D3 chose the arrangement, and but for magnetic metals and some other magnets set the film's thinning and inner displacements and each slab's far face, which DFT holds as they are. r²SCAN+rVV10 in our DFT code (PAW, 480 eV, dipole correction) relaxed up to 6 Å on each side of the interface, and the same atoms of each slab alone, for up to three pairs of endings. The values are those of the pair with the highest work of separation less the cost of its two cuts, which is the potential's less what the bare slabs gain in DFT. Band edges are those of the unstrained bulk crystals in HSE06, plus any spin–orbit shift, lined up by the atoms' potentials in each slab's middle, and followed to the interface along any field there. The spin–orbit shifts of Ca₃BiN are HSE06's own, on that build. They're how far the whole zone's edges move, against the mean potential, when the coupling is turned on. The spin–orbit shifts of SrY₂O₄ are from r²SCAN in VASP.", "check_against_measurements": {"summary": "The valence offsets were compared with published measurements on 103 pairs, whatever face was measured, and the conduction offsets on 40, many of them derived from measured gaps. They were 0.91 and 0.93 eV off (root mean square). Half of the valence offsets were within 0.38 eV, but 19 missed by over 1 eV, and the worst by 3.9 eV. Sorted afterwards, those with a face that is said to be made neutral by a partly filled plane, or with a warning of a field, did no better than predicting no change, and those with a gap of over 6 eV were about 1.2 eV off. The work and the dipole are unchecked. About a fifth of the library was added after this comparison: most of its magnets, ordered alloys and semimetals, every crystal of over 24 atoms, and those with Pr, Nd or a noble gas.", "properties": {"valence offset": {"bar": "missed, with a mean error in a change of 0.92 eV, against a bar of 0.35 and 1.76 for predicting no change", "least_change_taken_as_resolved": "0.95 eV"}, "conduction offset": {"bar": "missed, with a mean error in a change of 0.70 eV, against a bar of 0.35 and 1.42 for predicting no change", "least_change_taken_as_resolved": "0.95 eV"}}}, "warnings": ["Only those faces of SrY₂O₄ that have small cells were tried, so it may have one of lower energy.", "Nothing tests how far the two crystals would react in time, or whether this interface could be grown. Other faces, endings or oxygen contents can give very different values."], "caution": "Some of these results are doubtful; see the notes after them.", "substrate": {"formula": "Ca3BiN", "space_group": "Pm-3m", "lattice_lengths_A": [4.877, 4.877, 4.877], "face": "(110)", "cells_in_the_ending": 1, "outer_planes_before_relaxing": "Ca, CaBiN at 1.7 Å (the cut goes through a plane of Ca₂, and leaves it partly filled, with Ca)", "on_the_relaxed_bare_face": "each element's outermost atom lies at a depth of 0.0 Å for Ca, 1.3 Å for Bi and 1.4 Å for N", "hse06_gap_eV": 0.6, "r2scan_rvv10_gap_without_spin_orbit_coupling_eV": 0.7, "spin_orbit_coupling_included": true, "bare_ionisation_energy_eV": 1.73, "bare_electron_affinity_eV": 1.13}, "film": {"formula": "SrY2O4", "space_group": "Pnma", "lattice_lengths_A": [10.03, 3.404, 11.889], "face": "(001)", "cells_in_the_ending": 1, "outer_planes_before_relaxing": "O, O at 0.5 Å, Sr at 0.8 Å, Y₂ at 1.3 Å", "on_the_relaxed_bare_face": "each element's outermost atom lies at a depth of 0.0 Å for O, 0.8 Å for Sr and 0.9 Å for Y", "note": "The lattice lengths are the unstrained crystal's, and the bare levels the strained film's.", "hse06_gap_eV": 5.3, "r2scan_rvv10_gap_without_spin_orbit_coupling_eV": 4.25, "spin_orbit_coupling_included": true, "bare_ionisation_energy_eV": 6.56, "bare_electron_affinity_eV": 1.26}, "fit": "2 cells of SrY₂O₄(001) on 2 of Ca₃BiN(110), with [010] along [1-10], in 67.3 Å² and 182 atoms; the film is strained by +1.3% and −2.8% in the plane and +0.2% along its normal", "values": {"valence_offset_eV": -4.72, "conduction_offset_eV": -0.02, "work_of_separation_J_per_m2": 0.76, "shortest_distance_across_A": 2.38, "interface_dipole_eV": 0.11, "alignment": "between types I and II, as the two conduction edges are nearly level"}, "standard_errors": {}, "definitions": {"valence_offset_eV": "The film's valence edge less the substrate's.", "conduction_offset_eV": "The film's conduction edge less the substrate's.", "work_of_separation_J_per_m2": "The energy to part the interface into two relaxed slabs, with the film still strained.", "shortest_distance_across_A": "The shortest distance between an atom of the substrate and one of the film.", "interface_dipole_eV": "How far joining raises the film's levels against the substrate's, from where a common vacuum level puts them."}, "search": ["the learned potential PET-MAD, with D3's dispersion, relaxed 32 placings, and has a work of separation of 0.91 J/m² for this one", "Ca₃BiN ends, before relaxing and in one cell of its face, in Ca, CaBiN at 1.7 Å (the cut goes through a plane of Ca₂, and leaves it partly filled, with Ca)", "SrY₂O₄ ends, before relaxing and in one cell of its face, in O, O at 0.5 Å, Sr at 0.8 Å, Y₂ at 1.3 Å"], "other_endings": [], "bonding": "shortest distance across 2.38 Å (O–Ca, the film's atom first); contacts within 1.17 times their covalent radii and 0.7 Å of both atoms' shortest: O–Ca 4.5 per nm² at 2.38–2.48 Å, Sr–Bi 1.5 per nm² at 3.52 Å, Sr–Ca 1.5 per nm² at 4.12 Å", "structure": {"cell_A": [[0.0, 6.897, 0.0], [-9.754, 0.0, 0.0], [0.0, 0.0, 61.44]], "symbols": "Ca Ca Bi N Ca Ca Ca Bi N Ca Ca Ca Bi N Ca Ca Ca Bi N Ca Ca Ca Bi N Ca Ca Ca Bi N Ca Ca Ca Bi N Ca Ca Ca Bi N Ca Ca Ca Bi N Ca Ca Ca Bi N Ca Ca Ca Bi N Ca Ca Ca Bi N Ca Ca Ca Bi N Ca Ca Ca Bi N Ca O O Sr Y Y O O O O Y Y Sr O O O O Sr Y Y O O O O Y Y Sr O O O O Sr Y Y O O O O Y Y Sr O O O O Sr Y Y O O O O Y Y Sr O O O O Sr Y Y O O O O Y Y Sr O O O O Sr Y Y O O O O Y Y Sr O O O O Sr Y Y O O O O Y Y Sr O O O O Sr Y Y O O O O Y Y Sr O O", "substrate_atoms": 70, "positions_from_the_learned_potential_A": [[-2.44, 5.34, 6.78], [-4.88, 3.28, 8.1], [-4.88, 6.81, 8.13], [-2.44, 3.6, 8.14], [-2.44, 1.62, 9.66], [-2.44, 5.09, 9.97], [-4.88, 0.01, 11.55], [-4.88, 3.4, 11.57], [-2.44, 0.01, 11.57], [-2.44, 5.17, 13.26], [-2.44, 1.72, 13.26], [-4.88, 3.45, 14.98], [-4.88, 0.0, 14.98], [-2.44, 3.45, 14.98], [-2.44, 1.72, 16.71], [-2.44, 5.17, 16.71], [-4.88, 0.0, 18.43], [-4.88, 3.45, 18.43], [-2.44, 0.0, 18.43], [-2.44, 5.17, 20.16], [-2.44, 1.72, 20.16], [-4.88, 3.45, 21.88], [-4.88, 0.0, 21.88], [-2.44, 3.45, 21.88], [-2.44, 1.72, 23.6], [-2.44, 5.17, 23.6], [-4.88, 6.89, 25.35], [-4.9, 3.41, 25.3], [-2.47, 0.0, 25.26], [-2.38, 5.07, 26.89], [-2.47, 1.6, 27.22], [-4.87, 3.39, 28.72], [-4.86, 6.83, 29.03], [-2.45, 3.53, 28.57], [-2.2, 5.22, 30.12], [-7.32, 5.34, 6.78], [-9.75, 3.28, 8.1], [-0.0, 6.81, 8.13], [-7.32, 3.6, 8.14], [-7.31, 1.62, 9.66], [-7.31, 5.09, 9.97], [-9.75, 0.01, 11.55], [-0.0, 3.4, 11.57], [-7.32, 0.01, 11.57], [-7.32, 5.17, 13.26], [-7.32, 1.72, 13.26], [0.0, 3.45, 14.98], [0.0, 0.0, 14.98], [-7.32, 3.45, 14.98], [-7.32, 1.72, 16.71], [-7.32, 5.17, 16.71], [0.0, 0.0, 18.43], [0.0, 3.45, 18.43], [-7.32, 0.0, 18.43], [-7.32, 5.17, 20.16], [-7.32, 1.72, 20.16], [0.0, 3.45, 21.88], [0.0, 0.0, 21.88], [-7.32, 3.45, 21.88], [-7.32, 1.72, 23.6], [-7.32, 5.17, 23.6], [-9.75, 0.04, 25.31], [-9.75, 3.4, 25.24], [-7.29, 6.9, 25.28], [-7.38, 5.08, 26.91], [-7.29, 1.6, 27.25], [-0.02, 3.18, 28.78], [-9.74, 6.82, 28.58], [-7.36, 3.56, 28.69], [-7.49, 5.29, 30.14], [-6.67, 3.45, 54.66], [-3.6, 5.18, 54.18], [-8.84, 3.46, 53.88], [-2.55, 3.45, 53.45], [-5.74, 5.18, 53.76], [-0.85, 5.18, 53.38], [-7.79, 5.18, 52.35], [-5.04, 3.46, 52.1], [-2.13, 3.46, 51.32], [-7.02, 3.46, 50.94], [-0.59, 5.18, 50.99], [-3.91, 5.18, 50.52], [-9.12, 3.46, 50.13], [-6.39, 5.18, 49.71], [-1.51, 5.18, 48.92], [-4.21, 3.46, 48.46], [-8.72, 5.18, 48.13], [-5.47, 5.18, 47.64], [-2.13, 3.46, 47.67], [-7.0, 3.46, 47.27], [-0.14, 3.45, 46.52], [-2.7, 5.19, 46.15], [-5.6, 5.18, 45.4], [-0.7, 5.18, 45.0], [-7.12, 3.46, 45.03], [-3.86, 3.47, 44.54], [-8.38, 5.18, 44.21], [-1.33, 3.46, 43.76], [-6.21, 3.46, 42.96], [-3.5, 5.18, 42.5], [-8.74, 3.46, 42.17], [-2.24, 3.46, 41.69], [-5.58, 5.18, 41.72], [-0.72, 5.18, 41.32], [-7.57, 5.19, 40.56], [-5.01, 3.45, 40.2], [-2.12, 3.46, 39.44], [-7.01, 3.46, 39.04], [-0.6, 5.18, 39.07], [-3.85, 5.18, 38.59], [-9.09, 3.46, 38.26], [-6.39, 5.18, 37.8], [-1.5, 5.2, 36.96], [-4.22, 3.45, 36.51], [-8.75, 5.18, 36.29], [-5.48, 5.18, 35.74], [-2.12, 3.45, 35.77], [-7.04, 3.47, 35.44], [-0.11, 3.48, 34.53], [-2.85, 5.16, 34.31], [-5.77, 5.18, 33.39], [-0.78, 5.17, 33.09], [-7.45, 3.43, 33.31], [-3.96, 3.47, 32.86], [-8.4, 5.17, 32.32], [-1.72, 3.59, 31.88], [-6.67, 0.01, 54.66], [-3.6, 1.73, 54.18], [-8.84, 0.01, 53.88], [-2.55, 0.01, 53.45], [-5.74, 1.73, 53.76], [-0.85, 1.73, 53.38], [-7.79, 1.73, 52.35], [-5.04, 0.01, 52.1], [-2.13, 0.01, 51.32], [-7.02, 0.01, 50.94], [-0.59, 1.73, 50.99], [-3.91, 1.73, 50.52], [-9.12, 0.01, 50.13], [-6.39, 1.73, 49.71], [-1.51, 1.73, 48.92], [-4.21, 0.01, 48.46], [-8.72, 1.73, 48.13], [-5.47, 1.73, 47.64], [-2.13, 0.01, 47.67], [-7.0, 0.01, 47.27], [-0.14, 0.0, 46.52], [-2.7, 1.74, 46.15], [-5.6, 1.73, 45.4], [-0.7, 1.73, 45.0], [-7.12, 0.01, 45.03], [-3.86, 0.02, 44.54], [-8.38, 1.73, 44.21], [-1.33, 0.02, 43.76], [-6.21, 0.02, 42.96], [-3.5, 1.73, 42.5], [-8.74, 0.01, 42.17], [-2.24, 0.01, 41.69], [-5.58, 1.73, 41.72], [-0.72, 1.73, 41.32], [-7.57, 1.74, 40.56], [-5.01, 0.0, 40.2], [-2.12, 0.02, 39.44], [-7.01, 0.01, 39.04], [-0.6, 1.73, 39.07], [-3.85, 1.73, 38.59], [-9.09, 0.02, 38.26], [-6.39, 1.73, 37.8], [-1.5, 1.72, 36.97], [-4.22, 0.02, 36.51], [-8.79, 1.74, 36.24], [-5.51, 1.74, 35.76], [-2.15, 0.01, 35.72], [-7.04, 0.0, 35.46], [-0.09, 6.89, 34.5], [-2.79, 1.74, 34.21], [-5.79, 1.75, 33.42], [-0.9, 1.7, 32.8], [-7.5, 0.03, 33.35], [-4.07, 0.04, 32.68], [-8.51, 1.74, 32.51], [-1.79, 6.76, 31.96]], "relaxed_positions_A": [[-2.44, 5.34, 6.78], [-4.88, 3.28, 8.1], [-4.88, 6.81, 8.13], [-2.44, 3.6, 8.14], [-2.44, 1.62, 9.66], [-2.44, 5.09, 9.97], [-4.88, 0.01, 11.55], [-4.88, 3.4, 11.57], [-2.44, 0.01, 11.57], [-2.44, 5.17, 13.26], [-2.44, 1.72, 13.26], [-4.88, 3.45, 14.98], [-4.88, 0.0, 14.98], [-2.44, 3.45, 14.98], [-2.44, 1.72, 16.71], [-2.44, 5.17, 16.71], [-4.88, 0.0, 18.43], [-4.88, 3.45, 18.43], [-2.44, 0.0, 18.43], [-2.44, 5.17, 20.16], [-2.44, 1.72, 20.16], [-4.88, 3.45, 21.88], [-4.88, 0.0, 21.88], [-2.44, 3.45, 21.88], [-2.44, 1.72, 23.6], [-2.44, 5.17, 23.6], [-4.88, 6.89, 25.29], [-4.89, 3.4, 25.35], [-2.48, -0.0, 25.31], [-2.37, 5.06, 26.88], [-2.49, 1.6, 27.22], [-4.88, 3.43, 28.74], [-4.9, 6.86, 29.29], [-2.48, 3.56, 28.61], [-2.16, 5.24, 30.14], [-7.32, 5.34, 6.78], [-9.75, 3.28, 8.1], [-0.0, 6.81, 8.13], [-7.32, 3.6, 8.14], [-7.31, 1.62, 9.66], [-7.31, 5.09, 9.97], [-9.75, 0.01, 11.55], [-0.0, 3.4, 11.57], [-7.32, 0.01, 11.57], [-7.32, 5.17, 13.26], [-7.32, 1.72, 13.26], [0.0, 3.45, 14.98], [0.0, 0.0, 14.98], [-7.32, 3.45, 14.98], [-7.32, 1.72, 16.71], [-7.32, 5.17, 16.71], [0.0, 0.0, 18.43], [0.0, 3.45, 18.43], [-7.32, 0.0, 18.43], [-7.32, 5.17, 20.16], [-7.32, 1.72, 20.16], [0.0, 3.45, 21.88], [0.0, 0.0, 21.88], [-7.32, 3.45, 21.88], [-7.32, 1.72, 23.6], [-7.32, 5.17, 23.6], [-9.76, 0.04, 25.31], [-9.75, 3.39, 25.28], [-7.29, 6.89, 25.33], [-7.41, 5.06, 26.91], [-7.3, 1.6, 27.24], [-0.04, 3.17, 28.78], [-9.75, 6.82, 28.58], [-7.36, 3.57, 28.72], [-7.55, 5.31, 30.13], [-6.68, 3.47, 54.64], [-3.61, 5.19, 54.16], [-8.85, 3.47, 53.86], [-2.55, 3.47, 53.43], [-5.75, 5.19, 53.74], [-0.86, 5.19, 53.36], [-7.79, 5.19, 52.33], [-5.05, 3.47, 52.08], [-2.13, 3.47, 51.3], [-7.02, 3.47, 50.92], [-0.59, 5.19, 50.97], [-3.91, 5.19, 50.5], [-9.12, 3.47, 50.11], [-6.39, 5.19, 49.69], [-1.51, 5.19, 48.9], [-4.21, 3.47, 48.44], [-8.73, 5.19, 48.11], [-5.48, 5.19, 47.62], [-2.14, 3.47, 47.65], [-7.0, 3.47, 47.25], [-0.14, 3.46, 46.5], [-2.7, 5.2, 46.14], [-5.6, 5.19, 45.38], [-0.71, 5.19, 44.98], [-7.12, 3.47, 45.01], [-3.87, 3.48, 44.52], [-8.39, 5.19, 44.2], [-1.33, 3.47, 43.74], [-6.21, 3.47, 42.94], [-3.51, 5.19, 42.48], [-8.75, 3.47, 42.16], [-2.24, 3.47, 41.67], [-5.59, 5.19, 41.7], [-0.72, 5.19, 41.3], [-7.58, 5.2, 40.54], [-5.02, 3.46, 40.18], [-2.12, 3.47, 39.42], [-7.01, 3.47, 39.02], [-0.6, 5.19, 39.06], [-3.85, 5.19, 38.57], [-9.09, 3.48, 38.24], [-6.39, 5.19, 37.78], [-1.53, 5.2, 37.0], [-4.22, 3.46, 36.54], [-8.74, 5.2, 36.25], [-5.45, 5.19, 35.7], [-2.13, 3.47, 35.75], [-7.02, 3.48, 35.4], [-0.14, 3.51, 34.6], [-2.84, 5.17, 34.33], [-5.68, 5.16, 33.41], [-0.72, 5.2, 33.11], [-7.34, 3.45, 33.26], [-3.9, 3.48, 32.75], [-8.36, 5.2, 32.37], [-1.63, 3.61, 31.91], [-6.68, 0.02, 54.64], [-3.61, 1.74, 54.16], [-8.85, 0.02, 53.86], [-2.55, 0.02, 53.43], [-5.75, 1.74, 53.74], [-0.86, 1.74, 53.36], [-7.79, 1.74, 52.33], [-5.05, 0.02, 52.08], [-2.13, 0.02, 51.3], [-7.02, 0.02, 50.92], [-0.59, 1.74, 50.97], [-3.91, 1.75, 50.5], [-9.12, 0.02, 50.11], [-6.39, 1.74, 49.69], [-1.51, 1.74, 48.9], [-4.21, 0.03, 48.44], [-8.73, 1.74, 48.11], [-5.48, 1.74, 47.62], [-2.14, 0.02, 47.65], [-7.0, 0.03, 47.25], [-0.14, 0.02, 46.5], [-2.7, 1.75, 46.14], [-5.6, 1.74, 45.38], [-0.71, 1.74, 44.98], [-7.12, 0.02, 45.01], [-3.87, 0.03, 44.52], [-8.39, 1.74, 44.2], [-1.33, 0.03, 43.74], [-6.21, 0.03, 42.94], [-3.51, 1.74, 42.48], [-8.75, 0.02, 42.16], [-2.24, 0.02, 41.67], [-5.59, 1.74, 41.7], [-0.72, 1.74, 41.3], [-7.58, 1.75, 40.54], [-5.02, 0.01, 40.18], [-2.12, 0.03, 39.42], [-7.01, 0.02, 39.02], [-0.6, 1.74, 39.06], [-3.85, 1.74, 38.57], [-9.09, 0.03, 38.24], [-6.39, 1.74, 37.78], [-1.53, 1.74, 36.99], [-4.23, 0.03, 36.53], [-8.8, 1.74, 36.15], [-5.49, 1.75, 35.73], [-2.14, 0.02, 35.73], [-7.01, 0.01, 35.36], [-0.17, 6.89, 34.6], [-2.77, 1.77, 34.23], [-5.69, 1.78, 33.43], [-0.86, 1.73, 32.84], [-7.29, 0.05, 33.21], [-3.97, 0.04, 32.69], [-8.47, 1.74, 32.66], [-1.73, 6.79, 32.02]], "largest_force_eV_per_A": 0.031}, "notes_on_the_results": {"warnings": ["Ca₃BiN's bare levels, and so the dipole, are those of its partly filled plane, and may be far from a real surface's. So may the line-up, where the crystals hardly bond.", "The comparison with measurements had no search of the whole zone, and took every spin–orbit shift from r²SCAN, so it doesn't test how the edges of Ca₃BiN are found here."]}, "run_times": ["structure search with the learned potential PET-MAD and D3 (182 atoms): 349 s on 16 vCPUs (AMD EPYC).", "r²SCAN+rVV10 potentials and edges of a bulk crystal in our DFT code, 2 runs (5 to 28 atoms): 5 to 9 s each on 16 vCPUs (AMD EPYC).", "HSE06 band edges of a bulk crystal in our DFT code (5 atoms): 7 s on 16 vCPUs (AMD EPYC).", "HSE06 band edges of a bulk crystal in our DFT code (28 atoms): 7 s on 60 vCPUs (AMD EPYC).", "r²SCAN+rVV10 relaxation of a slab in our DFT code, 3 runs (70 to 182 atoms): 54 to 844 s each on 16 vCPUs (AMD EPYC, Intel Xeon).", "r²SCAN+rVV10 single point of a slab in our DFT code, 3 runs (70 to 182 atoms): 32 to 354 s each on 16 vCPUs (AMD EPYC, Intel Xeon).", "HSE06 band edges of Ca₃BiN, at listed points and over the zone, in our DFT code (5 atoms): 8 s on 16 vCPUs (AMD EPYC).", "HSE06 band edges of Ca₃BiN over the zone, without and with spin–orbit coupling, each started from r²SCAN, in our DFT code (5 atoms): 58 s on 16 vCPUs (Intel Xeon).", "HSE06 band edges of SrY₂O₄, at listed points and over the zone, in our DFT code (28 atoms): 31 s on 16 vCPUs (AMD EPYC)."]}